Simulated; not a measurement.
{"formula": "Fr2TlNbO4", "space_group": "I-4", "property": "band gap", "method": {"name": "HSE06, without phonons or spin–orbit coupling, but for the values that name the coupling", "program": "dft", "known_error": "In our tests on 25 oxides of early transition metals to which it gave 2 to 4 eV, HSE06 missed the measured gap, mostly an edge of absorption, by 0.4 eV on average, and was usually too wide."}, "notes": ["HSE06's band edges were sought on its k-mesh, at points where the ground state's bands lie at or near their edges, and where its own levels pointed to a narrower gap. So a place that symmetry doesn't fix is usually taken from those bands, and is only rough.", "The change that spin–orbit coupling makes to the gap is from HSE06 made self-consistent with it.", "Coordinates of k are in the reciprocal axes of the conventional cell.", "The remaining notes are on the crystal's structure and ground state.", "Nearly all the compounds of Fr from which the hull is built are copies of like elements' compounds, so a missing competing phase is likelier than usual."], "values": {"band_gap_eV": 3.49, "gap_type": "indirect", "valence_top_at": "zone-boundary point k = (0.5, 0.5, 0.5)", "conduction_bottom_at": "near k = (0, 0, 0.5)", "least_direct_gap_eV": 3.66, "least_direct_gap_at": "near k = (0, 0, 0.44)", "band_gap_with_spin_orbit_eV": 3.38, "least_direct_gap_with_spin_orbit_eV": 3.56}, "structure": {"cell": {"a": 7.002, "c": 8.201}, "sites": [["Fr", "2a", 0, 0, 0], ["Fr", "2c", 0, 0.5, 0.25], ["Tl", "2b", 0, 0, 0.5], ["Nb", "2d", 0, 0.5, 0.75], ["O", "8g", 0.1328, 0.327, 0.6208]], "relaxed_in": "r²SCAN", "starting_structure": "a guess, made by putting other elements into another crystal's structure, with its cell estimated from like compounds, by learned potentials and a fit to DFT's volumes"}, "ground_state": {"method": "r²SCAN", "program": "dft", "energy_above_hull_meV_per_atom": 46, "band_gap_eV": 2.86, "band_gap_with_spin_orbit_eV": 2.75, "magnetic_order": "none"}, "run_times": {"this_property": ["HSE06 single point with band energies, 2 runs (8 atoms): 6 s (16 k-points, bands at 5 k-points) and 20 s (4×4×4 k-mesh, bands at 2 k-points) on 16 vCPUs.", "HSE06+SOC single point with band energies (8 atoms, 16 k-points, bands at 5 k-points): 5.0 min on 32 vCPUs (Intel Xeon).", "Together these used 2.8 vCPU-hours."]}}